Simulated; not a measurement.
{"formula": "MoTe3", "space_group": "P2_1/c", "property": "Bader charges", "method": {"name": "r²SCAN+rVV10, with Bader's analysis of the density", "program": "our DFT code", "known_error": "In our tests on over 100 crystals, our DFT code's and VASP's mean charges of an element differed by 0.01 e in the median, and by about 0.3 e at most, in perchlorates, where our DFT code's match a calculation with all the electrons."}, "notes": ["Sites are numbered by element in the order of the structure's list, and are given only where an element's atoms differ by 0.05 e or more.", "A Bader charge is not an oxidation state: in a salt it's usually smaller, and in an alloy it also counts how the atoms share the space.", "Our own script averages the atoms' charges, and gives any maximum of the density on a bond between two like atoms of a non-metal or metalloid to those atoms.", "The values leave out spin–orbit coupling.", "The remaining notes are on the crystal's structure and ground state.", "r²SCAN+rVV10 can choose the wrong magnetic order, or give one to a crystal that really has none."], "caution": "The crystal's structure or ground state is in some doubt; see the notes after the results.", "structure": {"cell": {"a": 8.119, "b": 10.866, "c": 11.326, "beta": 117.22}, "sites": [["Mo", "4e", 0.0003, -0.0003, 0.1377], ["Mo", "4e", 0.0293, 0.743, 0.5097], ["Te", "4e", 0.1841, 0.1223, 0.3875], ["Te", "4e", 0.1831, 0.1213, 0.7317], ["Te", "4e", 0.2668, 0.0996, 0.088], ["Te", "4e", 0.2753, 0.5609, 0.0887], ["Te", "4e", 0.2843, 0.6613, 0.4382], ["Te", "4e", 0.2848, 0.6628, 0.7501]], "relaxed_in": "r²SCAN+rVV10", "starting_structure": "a guess, made by putting other elements into another crystal's structure, and relaxing or resizing it with learned potentials"}, "values": {"mean_charges_e": {"Mo": 0.67, "Te": -0.22}, "charges_of_unlike_sites_e": {"Mo1": 0.63, "Mo2": 0.7, "Te1": -0.27, "Te2": -0.27, "Te3": -0.33, "Te4": -0.03, "Te5": -0.21, "Te6": -0.22}, "mean_basin_volumes_Å3": {"Mo": 16.1, "Te": 31.6}}, "ground_state": {"method": "r²SCAN+rVV10", "program": "our DFT code", "energy_above_hull_meV_per_atom": 58, "magnetic_order": "antiferromagnetic"}, "notes_on_the_results": {"notes": ["The remaining notes are on the crystal's structure and ground state.", "The ground state's band edges weren't searched for again with spin–orbit coupling, so its gap with that may be too wide.", "Calculated moments can open a gap as narrow as this crystal's in one that is really a metal, as r²SCAN's do in TaSe₂, though a real gap may also be wider."]}, "run_times": {"this_property": ["Our DFT code, r²SCAN+rVV10 single point with Bader charges (32 atoms, 48 k-points, spin-polarised): 5.7 min on 16 vCPUs (AMD EPYC)."]}}